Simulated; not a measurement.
{"formula": "Cs2RbCmF6", "space_group": "Fm-3m", "property": "effective masses", "method": {"name": "r²SCAN without spin–orbit coupling or phonons, as the bare bands' conductivity masses, averaged over each edge's carriers at 300 K", "program": "The DFT code and BoltzTraP2 26.3.1"}, "notes": ["The distance to the next band is the least at one k-point, among the states within 0.1 eV of the edge.", "A density-of-states mass is that of one band with both spins which would hold as many carriers.", "The moments are held in their order, which a real crystal may have lost at 300 K. Another order, even of nearly the same energy, can halve or double a heavy mass.", "In reality an actinide's 5f bands are much changed by spin–orbit coupling and by correlation, which are left out, so the figures for any edge that is made of them are only a rough guide.", "The remaining notes are on the crystal's structure and ground state.", "Nearly all the compounds of Cm from which the hull is built are copies of like elements' compounds, so a missing competing phase is likelier than usual.", "The gap of a halide in r²SCAN is typically 25 to 35% too narrow, by our tests.", "With spin–orbit coupling a gap in r²SCAN is usually too narrow, so it needn't be nearer the real one than the gap without.", "r²SCAN can choose the wrong magnetic order, or give one to a crystal that really has none."], "caution": "Some of these results are doubtful; see the notes after them.", "structure": {"cell": {"a": 9.838}, "sites": [["Cs", "8c", 0.25, 0.25, 0.25], ["Rb", "4a", 0, 0, 0], ["Cm", "4b", 0.5, 0.5, 0.5], ["F", "24e", 0.2701, 0, 0]], "relaxed_in": "r²SCAN", "starting_structure": "a guess, made by putting other elements into another crystal's structure, with its cell estimated from like compounds, by learned potentials and a fit to DFT's volumes"}, "values": {"electron_mass_mₑ": 0.48, "electron_density_of_states_mass_mₑ": 0.3, "effective_density_of_conduction_states_at_300_K_per_cm3": 4.2e+18, "conduction_bottom_at": "Γ", "distance_to_the_next_conduction_band_of_its_spin_eV": 1.49, "distance_to_the_conduction_bottom_of_the_other_spin_eV": 0.11, "hole_mass_mₑ": 29, "hole_density_of_states_mass_mₑ": 35, "effective_density_of_valence_states_at_300_K_per_cm3": 5.1e+21, "valence_top_at": "Γ", "distance_to_the_next_valence_band_of_its_spin_eV": 0.0, "distance_to_the_valence_top_of_the_other_spin_eV": 2.75}, "ground_state": {"method": "r²SCAN", "program": "dft", "energy_above_hull_meV_per_atom": 37, "magnetic_order": "ferromagnetic", "kind_of_order_is_decided_in_this_method": false}, "notes_on_the_results": {"notes": ["Three bands of one spin meet at the valence top, to within 5 meV.", "The remaining notes are on the crystal's structure and ground state.", "The magnetic order is undecided, since the lowest states are too close to rank with confidence.", "The gap depends on the order: in r²SCAN and on the same k-points, another state, with opposed spins and no net moment, has a gap that is 0.08 eV wider."], "on_the_method": {"known_error": "We have no test on magnets or on bands as narrow as its holes', whose masses depend strongly on the functional, and whose real carriers often hop as small polarons."}}, "run_times": {"this_property": ["r²SCAN single point with band energies, 4 runs (10 atoms, 6×6×6 k-mesh, spin-polarised): from 40 s (bands at 1 k-point) to 1.8 min (bands at 16 k-points) on 4 vCPUs (Intel Xeon), summing to 4.4 min.", "r²SCAN single point with band energies, 3 runs (10 atoms, 6×6×6 k-mesh, spin-polarised): from 26 s (bands at 88 k-points) to 64 s (bands at 320 k-points) on 16 vCPUs (Intel Xeon), summing to 2.3 min.", "BoltzTraP2, band interpolation and Boltzmann transport (10 atoms, 8 bands, 98 irreducible k-points): 7 s on 4 vCPUs (Intel Xeon).", "Together these used 55 vCPU-minutes."]}}